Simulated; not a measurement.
{"material": "Fm-3m Li₃Sb(110) on Pm-3m SrTiO₃(110)", "family": "junctions of semiconductors and insulators", "design": {"substrate": "SrTiO3", "film": "Li3Sb", "fit": 1}, "method": "One abrupt interface between two stoichiometric slabs in vacuum, at 0 K, with the film strained to the substrate. Indices are on the axes of each space group's standard setting. Each crystal was relaxed beforehand in r²SCAN+rVV10 in VASP. The learned potential PET-MAD ranked its faces and endings, and with D3 chose the arrangement, and but for magnetic metals and some other magnets set the film's thinning and inner displacements and each slab's far face, which DFT holds as they are. r²SCAN+rVV10 in our DFT code (PAW, 480 eV, dipole correction) relaxed up to 6 Å on each side of the interface, and the same atoms of each slab alone, for up to three pairs of endings. The values are those of the pair with the highest work of separation less the cost of its two cuts, which is the potential's less what the bare slabs gain in DFT. Band edges are those of the unstrained bulk crystals in HSE06, plus any spin–orbit shift from r²SCAN in VASP, lined up by the atoms' potentials in each slab's middle, and followed to the interface along any field there.", "check_against_measurements": {"summary": "The valence offsets were compared with published measurements on 103 pairs, whatever face was measured, and the conduction offsets on 40, many of them derived from measured gaps. They were 0.91 and 0.93 eV off (root mean square). Half of the valence offsets were within 0.38 eV, but 19 missed by over 1 eV, and the worst by 3.9 eV. Sorted afterwards, those with a face that is said to be made neutral by a partly filled plane, or with a warning of a field, did no better than predicting no change, and those with a gap of over 6 eV were about 1.2 eV off. The work and the dipole are unchecked. About a fifth of the library was added after this comparison: most of its magnets, ordered alloys and semimetals, every crystal of over 24 atoms, and those with Pr, Nd or a noble gas.", "properties": {"valence offset": {"bar": "missed, with a mean error in a change of 0.92 eV, against a bar of 0.35 and 1.76 for predicting no change", "least_change_taken_as_resolved": "0.95 eV"}, "conduction offset": {"bar": "missed, with a mean error in a change of 0.70 eV, against a bar of 0.35 and 1.42 for predicting no change", "least_change_taken_as_resolved": "0.95 eV"}}}, "known_limit": "Our DFT code often warns that a k-mesh, which is shifted off Γ, lacks the crystal's symmetry. For 107 bulk crystals with that warning, the HSE06 gaps were within 0.1 eV of VASP's. Its effect on the slabs is untested.", "warnings": ["Nothing tests how far the two crystals would react in time, or whether this interface could be grown. Other faces, endings or oxygen contents can give very different values."], "caution": "Some of these results are doubtful; see the notes after them.", "substrate": {"formula": "SrTiO3", "space_group": "Pm-3m", "lattice_lengths_A": [3.902, 3.902, 3.902], "face": "(110)", "cells_in_the_ending": 1, "outer_planes_before_relaxing": "O, SrTiO at 1.4 Å, O₂ at 2.8 Å (the cut goes through a plane of O₂, and leaves it partly filled, with O)", "on_the_relaxed_bare_face": "each element's outermost atom lies at a depth of 0.0 Å for O, 1.0 Å for Ti and 1.0 Å for Sr", "hse06_gap_eV": 3.34, "r2scan_rvv10_gap_without_spin_orbit_coupling_eV": 2.27, "spin_orbit_coupling_included": true, "bare_ionisation_energy_eV": 7.16, "bare_electron_affinity_eV": 3.82}, "film": {"formula": "Li3Sb", "space_group": "Fm-3m", "lattice_lengths_A": [6.526, 6.526, 6.526], "face": "(110)", "cells_in_the_ending": 1, "outer_planes_before_relaxing": "Li₃Sb, Li₃Sb at 2.3 Å", "on_the_relaxed_bare_face": "each element's outermost atom lies at a depth of 0.0 Å for Li and 0.1 Å for Sb", "note": "The lattice lengths are the unstrained crystal's, and the bare levels the strained film's.", "hse06_gap_eV": 1.03, "r2scan_rvv10_gap_without_spin_orbit_coupling_eV": 1.08, "spin_orbit_coupling_included": true, "bare_ionisation_energy_eV": 4.39, "bare_electron_affinity_eV": 3.36}, "fit": "2 cells of Li₃Sb(110) on 3 of SrTiO₃(110), with [001] along [1-11], in 64.6 Å² and 185 atoms; the film is strained by +3.6% and +3.6% in the plane and −0.4% along its normal", "values": {"valence_offset_eV": 3.3, "conduction_offset_eV": 0.99, "work_of_separation_J_per_m2": 1.44, "shortest_distance_across_A": 1.84, "interface_dipole_eV": 0.53, "alignment": "staggered (type II), with the lower conduction edge in SrTiO₃ and the higher valence edge in Li₃Sb"}, "standard_errors": {"valence_offset_eV": 0.2, "conduction_offset_eV": 0.2, "interface_dipole_eV": 0.2}, "definitions": {"valence_offset_eV": "The film's valence edge less the substrate's.", "conduction_offset_eV": "The film's conduction edge less the substrate's.", "work_of_separation_J_per_m2": "The energy to part the interface into two relaxed slabs, with the film still strained.", "shortest_distance_across_A": "The shortest distance between an atom of the substrate and one of the film.", "interface_dipole_eV": "How far joining raises the film's levels against the substrate's, from where a common vacuum level puts them.", "standard_errors": "Rough allowances for tied endings, a field in a slab, charge in r²SCAN's bands or a semimetal's gap on the k-mesh. They aren't statistical, and leave out the method's own error."}, "search": ["the learned potential PET-MAD, with D3's dispersion, relaxed 32 placings, and has a work of separation of 1.70 J/m² for this one", "SrTiO₃ ends, before relaxing and in one cell of its face, in O, SrTiO at 1.4 Å, O₂ at 2.8 Å (the cut goes through a plane of O₂, and leaves it partly filled, with O)", "Li₃Sb ends, before relaxing and in one cell of its face, in Li₃Sb, Li₃Sb at 2.3 Å"], "other_endings": [], "bonding": "shortest distance across 1.84 Å (Li–O, the film's atom first); contacts within 1.17 times their covalent radii and 0.7 Å of both atoms' shortest: Li–O 18.6 per nm² at 1.84–2.17 Å, Li–Ti 4.6 per nm² at 2.61–2.67 Å, Sb–Ti 3.1 per nm² at 3.04–3.28 Å, Sb–Sr 6.2 per nm² at 3.49–3.67 Å", "structure": {"cell_A": [[3.902, 5.518, 0.0], [-7.804, 5.518, 0.0], [0.0, 0.0, 56.0]], "symbols": "O Sr Ti O O O Sr Ti O O O Sr Ti O O O Sr Ti O O O Sr Ti O O O Sr Ti O O O Sr Ti O O O Sr Ti O O O Sr Ti O O O Sr Ti O O O Sr Ti O O O Sr Ti O O O Sr Ti O O O Sr Ti O O O Sr Ti O O O Sr Ti O O O Sr Ti O O O Sr Ti O O O Sr Ti O O O Sr Ti O O O Sr Ti O O Li Li Li Sb Li Li Li Sb Li Li Li Sb Li Li Li Sb Li Li Li Sb Li Li Li Sb Li Li Li Sb Li Li Li Sb Li Li Li Sb Li Li Li Sb Li Li Li Sb Li Li Li Sb Li Li Li Sb Li Li Li Sb Li Li Li Sb Li Li Li Sb Li Li Li Sb Li Li Li Sb Li Li Li Sb Li Li Li Sb", "substrate_atoms": 105, "positions_from_the_learned_potential_A": [[-5.85, 4.44, 7.48], [-3.9, 5.59, 8.56], [-1.95, 8.55, 8.51], [-3.9, 8.12, 8.39], [-1.95, 6.72, 9.8], [-1.95, 9.48, 10.06], [-3.9, 8.31, 11.33], [-1.95, 5.58, 11.29], [-3.9, 5.5, 11.29], [-5.85, 4.14, 12.68], [-1.95, 6.9, 12.68], [-3.9, 5.52, 14.06], [-1.95, 8.28, 14.06], [-3.9, 8.28, 14.06], [-1.95, 6.9, 15.44], [-5.85, 4.14, 15.44], [-3.9, 8.28, 16.82], [-1.95, 5.52, 16.82], [-3.9, 5.52, 16.82], [-5.85, 4.14, 18.2], [-1.95, 6.9, 18.2], [-3.9, 5.52, 19.58], [-1.95, 8.28, 19.58], [-3.9, 8.28, 19.58], [-1.95, 6.9, 20.96], [-1.96, 9.65, 21.01], [-3.9, 8.28, 22.28], [-1.96, 5.49, 22.27], [-3.9, 5.54, 22.33], [-5.8, 4.17, 23.79], [-1.93, 6.91, 23.69], [-3.82, 5.43, 25.01], [-1.98, 8.17, 25.04], [-3.9, 8.35, 25.06], [-2.08, 6.94, 26.42], [1.95, 4.44, 7.48], [0.0, 0.07, 8.56], [1.95, 3.03, 8.51], [0.0, 2.6, 8.39], [-5.85, 6.72, 9.8], [1.95, 3.96, 10.06], [0.0, 2.79, 11.33], [-5.85, 5.58, 11.29], [-3.9, 11.02, 11.29], [1.95, 4.14, 12.68], [-5.85, 6.9, 12.68], [0.0, 0.0, 14.06], [1.95, 2.76, 14.06], [0.0, 2.76, 14.06], [-5.85, 6.9, 15.44], [1.95, 4.14, 15.44], [0.0, 2.76, 16.82], [-5.85, 5.52, 16.82], [0.0, 0.0, 16.82], [1.95, 4.14, 18.2], [-5.85, 6.9, 18.2], [0.0, 0.0, 19.58], [1.95, 2.76, 19.58], [0.0, 2.76, 19.58], [-5.86, 6.92, 21.04], [1.97, 4.13, 21.02], [-0.03, 2.78, 22.31], [-5.85, 5.49, 22.34], [0.0, 0.01, 22.4], [1.93, 4.21, 23.87], [-5.78, 6.79, 23.91], [0.01, 0.02, 25.01], [1.94, 2.76, 25.0], [0.01, 2.67, 25.01], [1.94, 2.88, 26.83], [-1.95, 4.44, 7.48], [0.0, 5.59, 8.56], [-1.95, 3.03, 8.51], [0.0, 8.12, 8.39], [1.95, 6.72, 9.8], [-1.95, 3.96, 10.06], [-3.9, 2.79, 11.33], [1.95, 5.58, 11.29], [0.0, 5.5, 11.29], [-1.95, 4.14, 12.68], [-1.95, 1.38, 12.68], [0.0, 5.52, 14.06], [-1.95, 2.76, 14.06], [-3.9, 2.76, 14.06], [-1.95, 1.38, 15.44], [-1.95, 4.14, 15.44], [-3.9, 2.76, 16.82], [1.95, 5.52, 16.82], [0.0, 5.52, 16.82], [-1.95, 4.14, 18.2], [-1.95, 1.38, 18.2], [0.0, 5.52, 19.58], [-1.95, 2.76, 19.58], [-3.9, 2.76, 19.58], [-1.94, 1.4, 21.01], [-1.95, 4.15, 20.94], [-3.9, 2.76, 22.32], [1.95, 5.58, 22.35], [-0.0, 5.5, 22.34], [-2.0, 4.11, 23.66], [1.91, 6.86, 23.8], [-0.05, 5.6, 24.96], [-1.96, 2.87, 25.16], [-0.01, 8.28, 25.2], [-1.67, 4.24, 26.3], [-3.76, 2.85, 48.17], [-0.68, 3.07, 48.51], [0.97, 5.4, 48.52], [-1.81, 5.61, 48.45], [0.13, 4.24, 46.17], [-0.89, 6.93, 46.17], [-2.74, 4.3, 46.17], [-1.81, 1.47, 46.32], [-3.76, 2.85, 43.91], [-0.84, 2.84, 43.91], [1.12, 5.61, 43.91], [-1.81, 5.61, 43.91], [0.14, 4.23, 41.61], [-0.84, 6.98, 41.61], [-2.78, 4.24, 41.61], [-1.81, 1.47, 41.61], [-3.76, 2.85, 39.31], [-0.84, 2.84, 39.31], [1.12, 5.61, 39.31], [-1.81, 5.61, 39.31], [0.14, 4.23, 37.02], [-0.84, 6.98, 37.02], [-2.78, 4.24, 37.01], [-1.81, 1.47, 37.01], [-3.76, 2.85, 34.72], [-0.84, 2.84, 34.72], [1.12, 5.61, 34.72], [-1.81, 5.61, 34.72], [0.14, 4.23, 32.42], [-0.84, 6.98, 32.42], [-2.78, 4.24, 32.42], [-1.81, 1.47, 32.42], [-3.53, 3.28, 29.51], [-0.79, 2.88, 30.07], [0.95, 5.64, 30.06], [-1.87, 5.58, 30.3], [-0.07, 3.21, 26.93], [-0.46, 7.84, 27.12], [-2.02, 5.48, 27.64], [2.03, 6.77, 27.74], [-7.66, 5.61, 48.17], [-4.58, 5.82, 48.51], [-2.94, 8.16, 48.52], [-5.71, 8.37, 48.45], [-3.77, 7.0, 46.17], [-4.79, 9.68, 46.17], [-6.64, 7.06, 46.17], [-5.71, 4.23, 46.32], [-7.66, 5.61, 43.91], [-4.74, 5.6, 43.91], [-2.78, 8.37, 43.91], [-5.71, 8.37, 43.91], [-3.76, 6.99, 41.61], [-4.74, 9.74, 41.61], [-6.68, 6.99, 41.61], [-5.71, 4.23, 41.61], [-7.66, 5.61, 39.31], [-4.74, 5.6, 39.31], [-2.78, 8.37, 39.31], [-5.71, 8.37, 39.31], [-3.76, 6.99, 37.02], [-4.74, 9.74, 37.02], [-6.68, 6.99, 37.01], [-5.71, 4.23, 37.01], [-7.66, 5.61, 34.72], [-4.74, 5.6, 34.72], [-2.78, 8.37, 34.72], [-5.71, 8.37, 34.72], [-3.76, 6.99, 32.42], [-4.74, 9.74, 32.42], [-6.68, 6.99, 32.42], [-5.71, 4.23, 32.42], [-3.87, 11.0, 29.96], [-4.73, 5.75, 30.08], [-2.7, 8.32, 30.02], [-5.69, 8.42, 30.37], [-3.76, 7.94, 27.0], [2.51, 4.16, 28.02], [-6.36, 7.12, 28.08], [-5.82, 4.53, 27.76]], "relaxed_positions_A": [[-5.85, 4.44, 7.48], [-3.9, 5.59, 8.56], [-1.95, 8.55, 8.51], [-3.9, 8.12, 8.39], [-1.95, 6.72, 9.8], [-1.95, 9.48, 10.06], [-3.9, 8.31, 11.33], [-1.95, 5.58, 11.29], [-3.9, 5.5, 11.29], [-5.85, 4.14, 12.68], [-1.95, 6.9, 12.68], [-3.9, 5.52, 14.06], [-1.95, 8.28, 14.06], [-3.9, 8.28, 14.06], [-1.95, 6.9, 15.44], [-5.85, 4.14, 15.44], [-3.9, 8.28, 16.82], [-1.95, 5.52, 16.82], [-3.9, 5.52, 16.82], [-5.85, 4.14, 18.2], [-1.95, 6.9, 18.2], [-3.9, 5.52, 19.58], [-1.95, 8.28, 19.58], [-3.9, 8.28, 19.58], [-1.95, 6.9, 20.95], [-1.96, 9.65, 21.0], [-3.89, 8.27, 22.29], [-1.96, 5.5, 22.27], [-3.89, 5.54, 22.32], [-5.8, 4.16, 23.77], [-1.92, 6.91, 23.68], [-3.81, 5.43, 25.01], [-1.98, 8.18, 25.06], [-3.89, 8.34, 25.06], [-2.08, 6.93, 26.42], [1.95, 4.44, 7.48], [0.0, 0.07, 8.56], [1.95, 3.03, 8.51], [0.0, 2.6, 8.39], [-5.85, 6.72, 9.8], [1.95, 3.96, 10.06], [0.0, 2.79, 11.33], [-5.85, 5.58, 11.29], [-3.9, 11.02, 11.29], [1.95, 4.14, 12.68], [-5.85, 6.9, 12.68], [0.0, 0.0, 14.06], [1.95, 2.76, 14.06], [0.0, 2.76, 14.06], [-5.85, 6.9, 15.44], [1.95, 4.14, 15.44], [0.0, 2.76, 16.82], [-5.85, 5.52, 16.82], [0.0, 0.0, 16.82], [1.95, 4.14, 18.2], [-5.85, 6.9, 18.2], [0.0, 0.0, 19.58], [1.95, 2.76, 19.58], [0.0, 2.76, 19.58], [-5.87, 6.92, 21.03], [1.97, 4.13, 21.02], [-0.03, 2.77, 22.31], [-5.84, 5.49, 22.34], [0.01, 0.01, 22.4], [1.93, 4.21, 23.87], [-5.78, 6.8, 23.89], [0.0, 0.01, 25.01], [1.94, 2.76, 25.0], [0.01, 2.67, 25.01], [1.94, 2.89, 26.83], [-1.95, 4.44, 7.48], [0.0, 5.59, 8.56], [-1.95, 3.03, 8.51], [0.0, 8.12, 8.39], [1.95, 6.72, 9.8], [-1.95, 3.96, 10.06], [-3.9, 2.79, 11.33], [1.95, 5.58, 11.29], [0.0, 5.5, 11.29], [-1.95, 4.14, 12.68], [-1.95, 1.38, 12.68], [0.0, 5.52, 14.06], [-1.95, 2.76, 14.06], [-3.9, 2.76, 14.06], [-1.95, 1.38, 15.44], [-1.95, 4.14, 15.44], [-3.9, 2.76, 16.82], [1.95, 5.52, 16.82], [0.0, 5.52, 16.82], [-1.95, 4.14, 18.2], [-1.95, 1.38, 18.2], [0.0, 5.52, 19.58], [-1.95, 2.76, 19.58], [-3.9, 2.76, 19.58], [-1.94, 1.4, 21.01], [-1.95, 4.15, 20.93], [-3.9, 2.76, 22.32], [1.95, 5.57, 22.35], [-0.01, 5.49, 22.33], [-2.0, 4.1, 23.65], [1.91, 6.86, 23.79], [-0.06, 5.6, 24.95], [-1.96, 2.87, 25.17], [-0.0, 8.28, 25.2], [-1.67, 4.23, 26.3], [-3.77, 2.86, 48.22], [-0.69, 3.08, 48.56], [0.96, 5.41, 48.57], [-1.82, 5.62, 48.5], [0.12, 4.25, 46.22], [-0.9, 6.94, 46.22], [-2.75, 4.31, 46.22], [-1.82, 1.49, 46.37], [-3.77, 2.86, 43.96], [-0.85, 2.86, 43.96], [1.11, 5.63, 43.96], [-1.82, 5.62, 43.96], [0.13, 4.24, 41.66], [-0.85, 6.99, 41.66], [-2.79, 4.25, 41.66], [-1.82, 1.48, 41.66], [-3.77, 2.86, 39.36], [-0.85, 2.86, 39.36], [1.11, 5.63, 39.36], [-1.82, 5.62, 39.36], [0.13, 4.24, 37.07], [-0.85, 6.99, 37.07], [-2.79, 4.25, 37.07], [-1.82, 1.48, 37.07], [-3.77, 2.86, 34.77], [-0.85, 2.86, 34.77], [1.11, 5.63, 34.77], [-1.82, 5.62, 34.77], [0.13, 4.24, 32.47], [-0.85, 6.99, 32.47], [-2.79, 4.25, 32.47], [-1.82, 1.48, 32.47], [-3.52, 3.28, 29.57], [-0.79, 2.88, 30.1], [0.93, 5.65, 30.09], [-1.87, 5.58, 30.32], [-0.06, 3.23, 26.97], [-0.46, 7.82, 27.15], [-2.04, 5.48, 27.63], [2.01, 6.77, 27.74], [-7.67, 5.62, 48.22], [-4.59, 5.84, 48.56], [-2.95, 8.17, 48.57], [-5.72, 8.38, 48.5], [-3.78, 7.01, 46.22], [-4.8, 9.7, 46.22], [-6.65, 7.07, 46.22], [-5.72, 4.25, 46.37], [-7.67, 5.62, 43.96], [-4.75, 5.61, 43.96], [-2.79, 8.39, 43.96], [-5.72, 8.38, 43.96], [-3.77, 7.0, 41.66], [-4.75, 9.75, 41.66], [-6.69, 7.01, 41.66], [-5.72, 4.24, 41.66], [-7.67, 5.62, 39.36], [-4.75, 5.61, 39.36], [-2.79, 8.39, 39.36], [-5.72, 8.38, 39.36], [-3.77, 7.0, 37.07], [-4.75, 9.75, 37.07], [-6.69, 7.01, 37.07], [-5.72, 4.24, 37.07], [-7.67, 5.62, 34.77], [-4.75, 5.61, 34.77], [-2.79, 8.39, 34.77], [-5.72, 8.38, 34.77], [-3.77, 7.0, 32.47], [-4.75, 9.75, 32.47], [-6.69, 7.01, 32.47], [-5.72, 4.24, 32.47], [-3.86, 11.01, 30.01], [-4.72, 5.76, 30.11], [-2.71, 8.33, 30.05], [-5.71, 8.42, 30.38], [-3.76, 7.93, 27.04], [2.49, 4.17, 28.03], [-6.35, 7.11, 28.08], [-5.79, 4.54, 27.74]], "largest_force_eV_per_A": 0.056}, "notes_on_the_results": {"warnings": ["The slab of SrTiO₃ carries a field, by which its levels are put 0.24 eV lower at the interface than in its middle. The values are less sure for that.", "SrTiO₃'s bare levels, and so the dipole, are those of its partly filled plane, and may be far from a real surface's. So may the line-up, where the crystals hardly bond.", "The slab of Li₃Sb carries a field, by which its levels are put 0.24 eV higher at the interface than in its middle. The values are less sure for that.", "In r²SCAN's narrower gaps the two crystals' bands overlap, so charge that passes between them may make the offsets too small.", "The joined cell has rearranged, moving an atom of O in SrTiO₃ by 2.7 Å and an atom of Li in Li₃Sb by 1.5 Å, and another search could end elsewhere."]}, "run_times": ["structure search with the learned potential PET-MAD and D3 (185 atoms): 371 s on 16 vCPUs (AMD EPYC).", "r²SCAN+rVV10 potentials and edges of a bulk crystal in our DFT code, 2 runs (4 to 5 atoms): 4 to 6 s each on 16 vCPUs (AMD EPYC).", "HSE06 band edges of a bulk crystal in our DFT code, 2 runs (4 to 5 atoms): 5 to 6 s each on 16 vCPUs (AMD EPYC, Intel Xeon).", "r²SCAN+rVV10 relaxation of a slab in our DFT code, 3 runs (80 to 185 atoms): 44 to 244 s each on 16 vCPUs (AMD EPYC).", "r²SCAN+rVV10 single point of a slab in our DFT code, 3 runs (80 to 185 atoms): 20 to 137 s each on 16 vCPUs (AMD EPYC)."]}